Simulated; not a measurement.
{"series": "Wet etching by water, helped by ethylenediamine, with 3 further water molecules: SiF–NHSiH₃, with F or NHSiH₃ on the centre", "what_changes": "the number of NHSiH₃ groups on the centre", "about": "These values are gathered from the members' own records, and the series may have further members that aren't given here. A pair of members is compared in the methods that have both. The methods disagree on it if two put it in opposite orders, each by more than any stated margin, and it's otherwise too close to tell if one is within that margin. Signs are counted likewise. A percentage is null where the mean size is within the margin. Agreement between methods doesn't show that they're right.", "quantities": [{"quantity": "the free-energy barrier at 25 °C, in kJ/mol, as the largest rise from the separate reactants, their complex or an intermediate", "methods_and_checks": ["Each cluster is a free molecule, whose name gives the bond that breaks after a dash, or as atoms 1 and 2 of its SMILES, and one step's rate isn't a film's etch rate. The functionals' values are def2-TZVPD single points by PySCF 2.15.1, in SMD water unless another continuum is named, on B3LYP-D4's structures, which a learned potential proposed, and with B3LYP-D4's vibrations. Any CCSD(T) is Psi4 1.11's DLPNO, with MP2's correction to the basis limit and ωB97M-V's solvation. The separate reactants are the cluster alone, and the etchant with its waters, each at 1 mol/L but for water, which is pure. Every method's barrier is along the path whose top is the lowest found by ωB97M-V, though it may start from a minimum beside that path, and every method's highest free energy is on that same path, which needn't be the lowest by the other methods. These calculations missed their check against measurements. ωB97M-V's barriers are 13 kJ/mol (17%) off on average for molecules in water, and order 49 of 53 clearly different pairs rightly, but its differences are about as far off as the measured ones are large. Against films' etch rates it's 27 kJ/mol (30%) off for Si, Ge and their compounds, and 44 (54%) too low for metals' oxides. It orders only 24 of 35 clear pairs of films rightly, and wrongly makes nitride faster than silica in dilute HF, and Ge slower than Si in H₂O₂.", "Water's own path also runs in such a bath, so a barrier above water's doesn't mean that this etchant slows the step."], "members": [{"member": "SiF₃–NHSiH₃", "note": "Associative. Its record lists a doubt.", "ωB97M-V": 49.2, "PBE0-D3(BJ)": 40.3, "r²SCAN-D4": 41.3, "LC-ωPBE-D3(BJ)": 47.0, "ωB97M-V in C-PCM": 43.0}, {"member": "Si(NHSiH₃)₂F–NHSiH₃", "note": "Associative.", "ωB97M-V": 43.2, "PBE0-D3(BJ)": 48.6, "r²SCAN-D4": 43.4, "LC-ωPBE-D3(BJ)": 49.4, "ωB97M-V in C-PCM": 48.0}], "agreement": {"margin": 4.0, "all methods": {"on_each_member's_sign": {"agree": 2, "disagree": 0}, "on_each_pair's_order": {"agree": 0, "disagree": 1}}, "PBE0-D3(BJ) against ωB97M-V": {"on_each_member's_sign": {"agree": 2, "disagree": 0}, "on_each_pair's_order": {"agree": 0, "disagree": 1}, "mean_difference": -1.75, "mean_absolute_difference_as_percent_of_the_mean_size": 15.5, "mean_absolute_difference_in_changes_between_members_as_percent_of_their_mean_size": 238.3}, "r²SCAN-D4 against ωB97M-V": {"on_each_member's_sign": {"agree": 2, "disagree": 0}, "on_each_pair's_order": {"agree": 0, "disagree": 0, "too_close_to_tell": 1}, "mean_difference": -3.85, "mean_absolute_difference_as_percent_of_the_mean_size": 8.8, "mean_absolute_difference_in_changes_between_members_as_percent_of_their_mean_size": 135.0}, "LC-ωPBE-D3(BJ) against ωB97M-V": {"on_each_member's_sign": {"agree": 2, "disagree": 0}, "on_each_pair's_order": {"agree": 0, "disagree": 0, "too_close_to_tell": 1}, "mean_difference": 2.0, "mean_absolute_difference_as_percent_of_the_mean_size": 9.1, "mean_absolute_difference_in_changes_between_members_as_percent_of_their_mean_size": 140.0}, "ωB97M-V in C-PCM against ωB97M-V": {"on_each_member's_sign": {"agree": 2, "disagree": 0}, "on_each_pair's_order": {"agree": 0, "disagree": 1}, "mean_difference": -0.7, "mean_absolute_difference_as_percent_of_the_mean_size": 11.9, "mean_absolute_difference_in_changes_between_members_as_percent_of_their_mean_size": 183.3}}}, {"quantity": "the path's highest free energy above the separate reactants at 25 °C, in kJ/mol", "methods_and_checks": ["Each cluster is a free molecule, whose name gives the bond that breaks after a dash, or as atoms 1 and 2 of its SMILES, and one step's rate isn't a film's etch rate. The functionals' values are def2-TZVPD single points by PySCF 2.15.1, in SMD water unless another continuum is named, on B3LYP-D4's structures, which a learned potential proposed, and with B3LYP-D4's vibrations. Any CCSD(T) is Psi4 1.11's DLPNO, with MP2's correction to the basis limit and ωB97M-V's solvation. The separate reactants are the cluster alone, and the etchant with its waters, each at 1 mol/L but for water, which is pure. Every method's barrier is along the path whose top is the lowest found by ωB97M-V, though it may start from a minimum beside that path, and every method's highest free energy is on that same path, which needn't be the lowest by the other methods. These calculations missed their check against measurements. ωB97M-V's barriers are 13 kJ/mol (17%) off on average for molecules in water, and order 49 of 53 clearly different pairs rightly, but its differences are about as far off as the measured ones are large. Against films' etch rates it's 27 kJ/mol (30%) off for Si, Ge and their compounds, and 44 (54%) too low for metals' oxides. It orders only 24 of 35 clear pairs of films rightly, and wrongly makes nitride faster than silica in dilute HF, and Ge slower than Si in H₂O₂.", "Water's own path also runs in such a bath, so a barrier above water's doesn't mean that this etchant slows the step."], "members": [{"member": "SiF₃–NHSiH₃", "ωB97M-V": 22.8, "PBE0-D3(BJ)": 21.6, "r²SCAN-D4": 19.9, "LC-ωPBE-D3(BJ)": 22.5, "ωB97M-V in C-PCM": 24.1}, {"member": "Si(NHSiH₃)₂F–NHSiH₃", "ωB97M-V": 43.2, "PBE0-D3(BJ)": 48.6, "r²SCAN-D4": 43.4, "LC-ωPBE-D3(BJ)": 49.4, "ωB97M-V in C-PCM": 48.0}], "agreement": {"margin": 4.0, "all methods": {"on_each_member's_sign": {"agree": 2, "disagree": 0}, "on_each_pair's_order": {"agree": 1, "disagree": 0}}, "PBE0-D3(BJ) against ωB97M-V": {"on_each_member's_sign": {"agree": 2, "disagree": 0}, "on_each_pair's_order": {"agree": 1, "disagree": 0}, "mean_difference": 2.1, "mean_absolute_difference_as_percent_of_the_mean_size": 10.0, "mean_absolute_difference_in_changes_between_members_as_percent_of_their_mean_size": 32.4}, "r²SCAN-D4 against ωB97M-V": {"on_each_member's_sign": {"agree": 2, "disagree": 0}, "on_each_pair's_order": {"agree": 1, "disagree": 0}, "mean_difference": -1.35, "mean_absolute_difference_as_percent_of_the_mean_size": 4.7, "mean_absolute_difference_in_changes_between_members_as_percent_of_their_mean_size": 15.2}, "LC-ωPBE-D3(BJ) against ωB97M-V": {"on_each_member's_sign": {"agree": 2, "disagree": 0}, "on_each_pair's_order": {"agree": 1, "disagree": 0}, "mean_difference": 2.95, "mean_absolute_difference_as_percent_of_the_mean_size": 9.8, "mean_absolute_difference_in_changes_between_members_as_percent_of_their_mean_size": 31.9}, "ωB97M-V in C-PCM against ωB97M-V": {"on_each_member's_sign": {"agree": 2, "disagree": 0}, "on_each_pair's_order": {"agree": 1, "disagree": 0}, "mean_difference": 3.05, "mean_absolute_difference_as_percent_of_the_mean_size": 9.2, "mean_absolute_difference_in_changes_between_members_as_percent_of_their_mean_size": 17.2}}}]}